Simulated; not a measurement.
{"formula": "Fr2Tl3Sb", "space_group": "C2/c", "property": "Bader charges", "method": {"name": "r²SCAN, with Bader's analysis of the density", "program": "our DFT code", "known_error": "In our tests on over 100 crystals, our DFT code's and VASP's mean charges of an element differed by 0.01 e in the median, and by about 0.3 e at most, in perchlorates, where our DFT code's match a calculation with all the electrons."}, "notes": ["Sites are numbered by element in the order of the structure's list, and are given only where an element's atoms differ by 0.05 e or more.", "A Bader charge is not an oxidation state: in a salt it's usually smaller, and in an alloy it also counts how the atoms share the space.", "Our own script averages the atoms' charges, and gives any maximum of the density on a bond between two like atoms of a non-metal or metalloid to those atoms.", "Electrons between the atoms, as in an electride, count as an atom's unless the density has a maximum there.", "The values leave out spin–orbit coupling.", "The remaining notes are on the crystal's structure and ground state.", "Nearly all the compounds of Fr from which the hull is built are copies of like elements' compounds, so a missing competing phase is likelier than usual."], "structure": {"cell": {"a": 15.297, "b": 8.195, "c": 9.106, "beta": 107.25}, "sites": [["Fr", "8f", 0.1573, -0.0041, 0.0794], ["Tl", "4e", 0, 0.6914, 0.25], ["Tl", "8f", 0.1177, 0.503, 0.558], ["Sb", "4e", 0, 0.3164, 0.25]], "relaxed_in": "r²SCAN", "starting_structure": "a guess, made by putting other elements into another crystal's structure, with its cell estimated from like compounds, by learned potentials and a fit to DFT's volumes"}, "values": {"mean_charges_e": {"Fr": 0.7, "Tl": -0.19, "Sb": -0.81}, "charges_of_unlike_sites_e": {"Tl1": -0.26, "Tl2": -0.16}, "mean_basin_volumes_Å3": {"Fr": 49.8, "Tl": 41.7, "Sb": 47.9}}, "ground_state": {"method": "r²SCAN", "program": "our DFT code", "energy_above_hull_meV_per_atom": 14, "magnetic_order": "none"}, "run_times": {"this_property": ["Our DFT code, r²SCAN single point with Bader charges (12 atoms, 180 k-points): 44 s on 16 vCPUs (Intel Xeon)."]}}